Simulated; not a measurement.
{"property": "ideal tensile strength", "host": "SiO2", "host_structure": "α-cristobalite", "load": "tension along [1 1 0]", "series": ["Ideal strengths of α-cristobalite SiO2", "The ideal strength of α-cristobalite crystals in tension along [1 1 0]"], "definition": "The crystal is stretched along [1 1 0], which is z, with its atoms and the other five stresses relaxed. The x axis is along [0 0 1]. The ideal strength is the first peak of the true stress against the engineering strain, along a path that keeps the cell's periodicity and the symmetry that the load leaves. It is an upper bound for a crystal with no defects, and real ones usually fail far below it.", "method": "r²SCAN, PBEsol and RPBE each relaxed the crystal and followed its own path, in VASP 6.6.1 (a patched build), in a cell of 12 atoms with 128 k-points and Gaussian smearing of 0.07 eV. All values are from plane waves to 600 eV and the PAW datasets Si and O_GW_new. Stresses were corrected for the basis's Pulay stress. An optimiser of ours relaxed whatever the load's symmetry leaves free, until what was left should change the stress by about 1% or 0.02 GPa, though a point, even the peak, can be some 6% high where the crystal is about to give way. The highest point was then nudged, within that symmetry, and relaxed again more tightly. A fall of under 2% or 0.03 GPa isn't counted as a peak. The peak is the highest calculated point, so its strain can be off by half a step, and its stress can be about 2% low. HSE06 is a single point at r²SCAN's peak, on 32 k-points. Its stress is the slope of its energy along that path, with r²SCAN's change to the finer mesh added, so it only estimates its own peak. The runs had no spin, and at the highest stress a start from parallel moments found no lower state. r²SCAN's path was tested near its highest stress, and further back if it was unstable there. The test took the phonons by finite displacements (Phonopy), at the 2 wavevectors of a supercell of 24 atoms with 16 k-points, and long waves in every direction from the elastic constants under that stress. It misses instabilities at other wavevectors, and any that has healed by that strain. Wavevectors are in the conventional cell's reciprocal vectors. A long wave's stiffness isn't given where a phonon at Γ is imaginary. Gaps are those on the k-mesh. There is no spin–orbit coupling, zero-point motion or temperature.", "known_errors": "On the cases calculated so far, the main method missed its check against published measurements, most of them taken from abstracts or at second hand: the limit in tension should be at least the strength of the best whiskers, nanowires and sheets, and was 2.4 times that at the median of 31 axes. But it was over 10% below in 5, mostly fcc metals along [1 1 0], whose measurements are themselves doubtful. Over all, the order was right in 84% of the pairs whose measurements differ by over 30%. In a sample of cases, a finer k-mesh with less smearing moved most peaks by under 1%, but several metals' by up to 7%. Where a curve pauses, the mesh can also decide whether that pause counts as the first peak, and so change the value severalfold. Single points in a second code, our DFT code, on the same structures gave most peak stresses within 2%, and all over 1 GPa within 6%. Where PBEsol's peak was estimated in the same way as HSE06's, as a test, it missed that functional's own by 1% at the median, but by over 10% in a few cases.", "doubts": ["Some of these results are doubtful; see the notes after them."], "peak_stress_GPa": {"r2SCAN": 68.0, "PBEsol": 60.9, "RPBE": 56.5, "HSE06": 69.8}, "strain_at_the_peak_percent": {"r2SCAN": 53.8, "PBEsol": 55.0, "RPBE": 48.8}, "how_the_path_ends": {"r2SCAN": "The stress falls steeply or the crystal gives way between the peak and a strain of 55.0%.", "PBEsol": "The stress passes through a smooth peak.", "RPBE": "The stress falls steeply or the crystal gives way between the peak and a strain of 50.0%."}, "peak_stress_over_modulus_under_this_load_r2SCAN": 1.128, "unstrained_crystal": {"space_group": "P4_12_12 (92)", "conventional_cell_to_which_the_indices_refer": {"r2SCAN": {"a_ang": 4.97, "c_ang": 6.899}, "PBEsol": {"a_ang": 5.024, "c_ang": 7.001}, "RPBE": {"a_ang": 5.134, "c_ang": 7.18}}, "modulus_under_this_load_from_the_elastic_constants_r2SCAN_GPa": 60, "the_same_from_a_parabola_through_the_path's_first_three_points_r2SCAN_GPa": 56, "structure_r2SCAN": {"cell_ang": [[0.0, 3.514, 3.514], [0.0, -3.514, 3.514], [6.899, 0.0, 0.0]], "atoms_ang": ["Si 0.000 0.000 2.133", "Si 3.449 0.000 4.896", "Si 1.725 -2.133 3.514", "Si 5.174 2.133 3.514", "O 1.260 0.444 1.227", "O 4.709 -0.444 5.802", "O 2.984 -1.227 3.958", "O 6.434 1.227 3.071", "O 0.465 -1.227 3.071", "O 3.914 1.227 3.958", "O 5.639 -0.444 1.227", "O 2.190 0.444 5.802"]}}, "path_r2SCAN": {"columns": ["strain_percent", "stress_GPa", "energy_meV_per_atom", "volume_change_percent", "strain_along_x_percent", "strain_along_y_percent", "the_Si–O_bond_that_stretches_most_ang", "gap_eV"], "rows": ["0.0 | 0.0 | 0.0 | 0.0 | 0.0 | 0.0 | 1.614 | 6.36", "1.0 | 0.58 | 0.2 | 1.3 | 0.2 | 0.0 | 1.614 | 6.33", "2.5 | 1.5 | 1.6 | 2.9 | 0.5 | -0.1 | 1.613 | 6.28", "5.0 | 3.02 | 6.5 | 6.2 | 1.1 | 0.1 | 1.613 | 6.18", "7.5 | 4.61 | 15.0 | 9.7 | 1.7 | 0.3 | 1.613 | 6.07", "10.0 | 6.21 | 27.2 | 13.7 | 2.5 | 0.8 | 1.613 | 5.95", "12.5 | 7.92 | 43.2 | 17.7 | 3.3 | 1.3 | 1.614 | 5.83", "13.1 | 8.2 | 47.9 | 18.9 | 3.5 | 1.6 | 1.614 | 5.8", "13.8 | 8.54 | 52.7 | 20.0 | 3.7 | 1.8 | 1.614 | 5.76", "14.4 | 9.16 | 57.9 | 20.5 | 3.6 | 1.7 | 1.615 | 5.73", "14.7 | 9.57 | 60.6 | 20.6 | 3.5 | 1.6 | 1.615 | 5.71", "15.0 | 10.0 | 63.5 | 20.6 | 3.3 | 1.5 | 1.616 | 5.69", "15.3 | 10.4 | 66.4 | 20.8 | 3.2 | 1.5 | 1.617 | 5.67", "15.6 | 10.8 | 69.5 | 20.8 | 3.2 | 1.3 | 1.617 | 5.65", "16.2 | 11.5 | 75.9 | 20.9 | 3.0 | 1.0 | 1.618 | 5.61", "17.5 | 13.1 | 90.1 | 21.0 | 2.4 | 0.6 | 1.62 | 5.52", "20.0 | 16.6 | 123.6 | 21.5 | 1.4 | -0.1 | 1.627 | 5.31", "22.5 | 20.2 | 164.5 | 21.9 | 0.6 | -1.1 | 1.633 | 5.08", "25.0 | 24.0 | 212.8 | 22.3 | -0.2 | -2.0 | 1.64 | 4.81", "27.5 | 28.1 | 268.9 | 22.9 | -0.9 | -2.8 | 1.649 | 4.51", "30.0 | 32.2 | 332.8 | 23.4 | -1.6 | -3.5 | 1.657 | 4.17", "32.5 | 36.5 | 404.7 | 24.1 | -2.3 | -4.2 | 1.666 | 3.81", "35.0 | 40.8 | 484.5 | 24.9 | -2.8 | -4.8 | 1.677 | 3.43", "37.5 | 45.1 | 572.2 | 25.8 | -3.5 | -5.2 | 1.686 | 3.02", "40.0 | 49.3 | 667.6 | 26.9 | -4.0 | -5.6 | 1.698 | 2.6", "42.5 | 53.4 | 770.2 | 27.8 | -4.5 | -6.1 | 1.71 | 2.16", "45.0 | 57.3 | 879.9 | 29.0 | -4.8 | -6.5 | 1.723 | 1.72", "47.5 | 60.9 | 996.3 | 30.5 | -5.1 | -6.8 | 1.738 | 1.27", "50.0 | 64.3 | 1118.7 | 31.9 | -5.4 | -7.1 | 1.752 | 0.82", "52.5 | 67.2 | 1246.6 | 33.5 | -5.6 | -7.3 | 1.766 | 0.37", "53.8 | 68.0 | 1312.4 | 34.5 | -4.7 | -8.2 | 1.805 | 0.16", "55.0 | 52.9 | 1347.5 | 14.7 | -1.1 | -25.2 | 2.126 | 0.76"]}, "tests_of_stability_r2SCAN": {"columns": ["strain_percent", "lowest_phonon"], "rows": ["12.5 | 1.32i THz at Γ", "13.1 | 2.02i THz at Γ", "13.8 | 2.48i THz at Γ", "14.4 | 2.61i THz at Γ", "15.6 | 2.53i THz at Γ", "27.5 | 2.93i THz at Γ", "52.5 | 6.33i THz at Γ"]}, "path_PBEsol_strain_percent_and_stress_GPa": "0.0 0.0; 1.0 0.5; 2.5 1.33; 5.0 2.72; 7.5 4.2; 10.0 5.73; 12.5 7.48; 15.0 9.96; 15.6 10.8; 16.2 11.5; 17.5 13.0; 20.0 16.2; 22.5 19.7; 25.0 23.4; 27.5 27.2; 30.0 31.1; 32.5 35.1; 35.0 39.1; 37.5 43.1; 40.0 47.0; 42.5 50.8; 45.0 54.3; 47.5 57.4; 50.0 59.8; 52.5 60.7; 55.0 60.9; 57.5 59.4", "path_RPBE_strain_percent_and_stress_GPa": "0.0 0.01; 1.0 0.61; 2.5 1.57; 5.0 3.21; 7.5 4.97; 10.0 6.9; 11.2 7.78; 12.5 9.06; 13.8 10.3; 15.0 11.9; 17.5 15.1; 20.0 18.4; 22.5 22.0; 25.0 25.6; 27.5 29.4; 30.0 33.3; 32.5 37.2; 35.0 40.9; 37.5 44.6; 40.0 48.1; 42.5 51.4; 45.0 54.2; 47.5 56.2; 48.8 56.5; 50.0 41.7", "at_the_highest_stress_r2SCAN": {"space_group": "C222_1 (20)", "stresses_xx_yy_zz_yz_xz_xy_GPa_tension_positive": [0.09, -0.03, 68.0, 0.0, 0.0, 0.0], "bonds_in_the_cell_with_their_lengths_unstrained_and_here_ang": ["4 Si–O: 1.61 to 1.80", "4 Si–O: 1.61 to 1.79", "4 Si–O: 1.61 to 1.76", "4 Si–O: 1.61 to 1.75"], "structure": {"cell_ang": [[0.0, 3.228, 5.403], [0.0, -3.228, 5.403], [6.571, 0.0, 0.0]], "atoms_ang": ["Si 0.000 0.000 2.685", "Si 3.286 0.000 8.122", "Si 1.643 -1.614 5.403", "Si 4.928 1.614 5.403", "O 0.797 0.821 1.306", "O 4.082 -0.821 9.501", "O 2.461 -0.812 6.799", "O 5.746 0.812 4.008", "O 0.825 -0.812 4.008", "O 4.111 0.812 6.799", "O 5.775 -0.821 1.306", "O 2.489 0.821 9.501"]}}, "gaps_there_on_HSE06's_mesh_eV": {"HSE06": 1.23, "r2SCAN": 0.16}, "notes_on_the_results": {"doubts": ["In r²SCAN the structure changes abruptly, or the stress dips, just past 14.7% strain and 9.57 GPa, so its highest stress may be another form's."]}, "run_times": ["r²SCAN relaxation of the crystal, in VASP (12 atoms): 330 s on 32 vCPUs (Intel Xeon).", "r²SCAN relaxations along the path, in VASP, 5 runs (12 atoms): 257 to 1,802 s each on 32 vCPUs (AMD EPYC).", "r²SCAN single point at the peak, and a trial of moments, in VASP (12 atoms): 136 s on 32 vCPUs (Intel Xeon).", "HSE06 single point at the peak, in VASP (12 atoms): 908 s on 32 vCPUs (AMD EPYC).", "r²SCAN single point at the peak, in VASP (12 atoms): 27 s on 32 vCPUs (Intel Xeon).", "r²SCAN phonons and stiffness of the unstrained crystal, in VASP (24 atoms): 774 s on 32 vCPUs (AMD EPYC).", "r²SCAN phonons and stiffness of the strained crystal, in VASP, 7 runs (24 atoms): 1,103 to 1,797 s each on 32 vCPUs (AMD EPYC, Intel Xeon).", "PBEsol relaxation of the crystal, in VASP (12 atoms): 84 s on 32 vCPUs (Intel Xeon).", "PBEsol relaxations along the path, in VASP (12 atoms): 1,349 s on 32 vCPUs (AMD EPYC).", "RPBE relaxation of the crystal, in VASP (12 atoms): 97 s on 32 vCPUs (AMD EPYC).", "RPBE relaxations along the path, in VASP (12 atoms): 1,171 s on 32 vCPUs (Intel Xeon)."]}